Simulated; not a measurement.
{"material": "Pmn2₁ Cu₂CdGeS₄(010) on R-3m Bi₂Te₂Se(0001)", "family": "junctions of semiconductors and insulators", "design": {"substrate": "Bi2Te2Se", "film": "Cu2CdGeS4", "fit": 1}, "method": "One abrupt interface between two stoichiometric slabs in vacuum, at 0 K, with the film strained to the substrate. Indices are on the axes of each space group's standard setting. Each crystal was relaxed beforehand in r²SCAN+rVV10 in VASP. The learned potential PET-MAD ranked its faces and endings, and with D3 chose the arrangement, and but for magnetic metals and some other magnets set the film's thinning and inner displacements and each slab's far face, which DFT holds as they are. r²SCAN+rVV10 in our DFT code (PAW, 480 eV, dipole correction) relaxed up to 6 Å on each side of the interface, and the same atoms of each slab alone, for up to three pairs of endings. The values are those of the pair with the highest work of separation less the cost of its two cuts, which is the potential's less what the bare slabs gain in DFT. Band edges are those of the unstrained bulk crystals in HSE06, plus any spin–orbit shift, lined up by the atoms' potentials in each slab's middle, and followed to the interface along any field there. The spin–orbit shifts of Bi₂Te₂Se are HSE06's own, on that build. They're how far the whole zone's edges move, against the mean potential, when the coupling is turned on. The spin–orbit shifts of Cu₂CdGeS₄ are from r²SCAN in VASP.", "check_against_measurements": {"summary": "The valence offsets were compared with published measurements on 103 pairs, whatever face was measured, and the conduction offsets on 40, many of them derived from measured gaps. They were 0.91 and 0.93 eV off (root mean square). Half of the valence offsets were within 0.38 eV, but 19 missed by over 1 eV, and the worst by 3.9 eV. Sorted afterwards, those with a face that is said to be made neutral by a partly filled plane, or with a warning of a field, did no better than predicting no change, and those with a gap of over 6 eV were about 1.2 eV off. The work and the dipole are unchecked. About a fifth of the library was added after this comparison: most of its magnets, ordered alloys and semimetals, every crystal of over 24 atoms, and those with Pr, Nd or a noble gas.", "properties": {"valence offset": {"bar": "missed, with a mean error in a change of 0.92 eV, against a bar of 0.35 and 1.76 for predicting no change", "least_change_taken_as_resolved": "0.95 eV"}, "conduction offset": {"bar": "missed, with a mean error in a change of 0.70 eV, against a bar of 0.35 and 1.42 for predicting no change", "least_change_taken_as_resolved": "0.95 eV"}}}, "known_limit": "Our DFT code often warns that a k-mesh, which is shifted off Γ, lacks the crystal's symmetry. For 107 bulk crystals with that warning, the HSE06 gaps were within 0.1 eV of VASP's. Its effect on the slabs is untested.", "warnings": ["Nothing tests how far the two crystals would react in time, or whether this interface could be grown. Other faces, endings or oxygen contents can give very different values."], "caution": "Some of these results are doubtful; see the notes after them.", "substrate": {"formula": "Bi2Te2Se", "space_group": "R-3m", "lattice_lengths_A": [4.306, 4.306, 30.945], "face": "(0001)", "cells_in_the_ending": 1, "outer_planes_before_relaxing": "Te, Bi at 1.8 Å", "on_the_relaxed_bare_face": "each element's outermost atom lies at a depth of 0.0 Å for Te, 1.8 Å for Bi and 3.6 Å for Se", "hse06_gap_eV": 0.24, "r2scan_rvv10_gap_without_spin_orbit_coupling_eV": 0.54, "spin_orbit_coupling_included": true, "bare_ionisation_energy_eV": 5.41, "bare_electron_affinity_eV": 5.17}, "film": {"formula": "Cu2CdGeS4", "space_group": "Pmn2_1", "lattice_lengths_A": [7.665, 6.509, 6.278], "face": "(010)", "cells_in_the_ending": 1, "outer_planes_before_relaxing": "Cu₂S₂, GeS at 1.0 Å, CdS at 1.2 Å", "on_the_relaxed_bare_face": "each element's outermost atom lies at a depth of 0.0 Å for S, 0.7 Å for Cu, 1.1 Å for Ge and 1.3 Å for Cd", "note": "The lattice lengths are the unstrained crystal's, and the bare levels the strained film's.", "hse06_gap_eV": 1.7, "r2scan_rvv10_gap_without_spin_orbit_coupling_eV": 0.82, "spin_orbit_coupling_included": true, "bare_ionisation_energy_eV": 5.84, "bare_electron_affinity_eV": 4.14}, "fit": "2 cells of Cu₂CdGeS₄(010) on 6 of Bi₂Te₂Se(0001), with [100] along [10-10], in 96.4 Å² and 218 atoms; the film is strained by +2.9% and −2.7% in the plane and +0.5% along its normal", "values": {"valence_offset_eV": -0.37, "conduction_offset_eV": 1.09, "work_of_separation_J_per_m2": 0.27, "shortest_distance_across_A": 3.48, "interface_dipole_eV": 0.06, "alignment": "straddling (type I), with the lower conduction edge in Bi₂Te₂Se and the higher valence edge in Bi₂Te₂Se"}, "standard_errors": {}, "definitions": {"valence_offset_eV": "The film's valence edge less the substrate's.", "conduction_offset_eV": "The film's conduction edge less the substrate's.", "work_of_separation_J_per_m2": "The energy to part the interface into two relaxed slabs, with the film still strained.", "shortest_distance_across_A": "The shortest distance between an atom of the substrate and one of the film.", "interface_dipole_eV": "How far joining raises the film's levels against the substrate's, from where a common vacuum level puts them."}, "search": ["the learned potential PET-MAD, with D3's dispersion, relaxed 32 placings, and has a work of separation of 0.29 J/m² for this one", "Bi₂Te₂Se ends, before relaxing and in one cell of its face, in Te, Bi at 1.8 Å", "Cu₂CdGeS₄ ends, before relaxing and in one cell of its face, in Cu₂S₂, GeS at 1.0 Å, CdS at 1.2 Å"], "other_endings": [], "bonding": "shortest distance across 3.48 Å (S–Te, the film's atom first); contacts within 1.17 times their covalent radii and 0.7 Å of both atoms' shortest: none", "structure": {"cell_A": [[0.0, 7.459, 0.0], [-12.919, 0.0, 0.0], [0.0, 0.0, 69.12]], "symbols": "Te Bi Se Bi Te Te Bi Se Bi Te Te Bi Se Bi Te Te Bi Se Bi Te Te Bi Se Bi Te Te Bi Se Bi Te Te Bi Se Bi Te Te Bi Se Bi Te Te Bi Se Bi Te Te Bi Se Bi Te Te Bi Se Bi Te Te Bi Se Bi Te Te Bi Se Bi Te Te Bi Se Bi Te Te Bi Se Bi Te Te Bi Se Bi Te Te Bi Se Bi Te Te Bi Se Bi Te S S Cu Cu S Ge Cd S S Cd Ge S Cu Cu S S S S Cu Cu S Ge Cd S S Cd Ge S Cu Cu S S S S Cu Cu S Ge Cd S S Cd Ge S Cu Cu S S S S Cu Cu S Ge Cd S S Cd Ge S Cu Cu S S S S Cu Cu S Ge Cd S S Cd Ge S Cu Cu S S S S Cu Cu S Ge Cd S S Cd Ge S Cu Cu S S S S Cu Cu S Ge Cd S S Cd Ge S Cu Cu S S S S Cu Cu S Ge Cd S S Cd Ge S Cu Cu S S", "substrate_atoms": 90, "positions_from_the_learned_potential_A": [[-8.6, 0.0, 7.15], [-6.45, 1.25, 8.9], [-8.61, 2.49, 10.75], [-4.31, 0.0, 12.59], [-6.46, 1.24, 14.35], [-8.61, 2.49, 17.45], [-4.31, 0.0, 19.21], [-6.46, 1.24, 21.06], [-8.61, 2.49, 22.9], [-6.46, 3.73, 24.66], [-6.46, 1.24, 27.77], [-8.61, 2.49, 29.53], [-8.62, 7.45, 31.35], [-6.48, 1.22, 33.2], [-8.62, 2.47, 34.95], [-10.76, 3.73, 7.15], [-8.61, 4.98, 8.9], [-10.76, 6.22, 10.75], [-6.46, 3.73, 12.59], [-8.61, 4.97, 14.35], [-10.77, 6.22, 17.45], [-6.46, 3.73, 19.21], [-8.61, 4.97, 21.06], [-10.77, 6.22, 22.9], [-8.61, 7.46, 24.66], [-8.61, 4.97, 27.77], [-10.77, 6.22, 29.53], [-10.76, 3.75, 31.35], [-8.61, 4.96, 33.22], [-10.78, 6.23, 34.9], [-4.3, 0.0, 7.15], [-2.15, 1.25, 8.9], [-4.3, 2.49, 10.75], [-0.0, 0.0, 12.59], [-2.15, 1.24, 14.35], [-4.31, 2.49, 17.45], [-0.0, 0.0, 19.21], [-2.15, 1.24, 21.06], [-4.31, 2.49, 22.9], [-2.15, 3.73, 24.66], [-2.15, 1.24, 27.77], [-4.31, 2.49, 29.53], [-4.31, 0.01, 31.33], [-2.15, 1.22, 33.2], [-4.31, 2.49, 34.88], [-6.45, 3.73, 7.15], [-4.3, 4.98, 8.9], [-6.45, 6.22, 10.75], [-2.15, 3.73, 12.59], [-4.31, 4.97, 14.35], [-6.46, 6.22, 17.45], [-2.15, 3.73, 19.21], [-4.31, 4.97, 21.06], [-6.46, 6.22, 22.9], [-4.31, 7.46, 24.66], [-4.31, 4.97, 27.77], [-6.46, 6.22, 29.53], [-6.45, 3.73, 31.37], [-4.31, 4.98, 33.22], [-6.47, 6.21, 35.01], [-12.91, 0.0, 7.15], [-10.76, 1.25, 8.9], [-12.91, 2.49, 10.75], [-8.61, 0.0, 12.59], [-10.77, 1.24, 14.35], [-12.92, 2.49, 17.45], [-8.61, 0.0, 19.21], [-10.77, 1.24, 21.06], [-0.0, 2.49, 22.9], [-10.77, 3.73, 24.66], [-10.77, 1.24, 27.77], [-0.0, 2.49, 29.53], [-0.0, 7.45, 31.34], [-10.78, 1.25, 33.19], [-0.01, 2.48, 34.96], [-2.14, 3.73, 7.15], [-12.91, 4.98, 8.9], [-2.15, 6.22, 10.75], [-10.77, 3.73, 12.59], [-0.0, 4.97, 14.35], [-2.15, 6.22, 17.45], [-10.77, 3.73, 19.21], [-0.0, 4.97, 21.06], [-2.15, 6.22, 22.9], [-0.0, 7.46, 24.66], [-12.92, 4.97, 27.77], [-2.15, 6.22, 29.53], [-2.17, 3.73, 31.36], [-0.03, 4.96, 33.21], [-2.14, 6.21, 35.0], [-1.06, 0.55, 61.97], [-1.06, 4.51, 61.97], [-3.14, 0.62, 61.24], [-3.14, 4.44, 61.24], [-4.41, 6.26, 61.15], [-0.22, 6.26, 60.89], [-0.22, 2.53, 60.66], [-4.09, 2.53, 60.61], [-0.82, 6.26, 58.7], [-3.39, 6.26, 58.74], [-3.42, 2.53, 58.46], [-1.17, 2.53, 58.31], [-0.15, 0.63, 57.53], [-0.14, 4.42, 57.54], [-4.32, 0.79, 57.41], [-4.32, 4.26, 57.41], [-1.09, 0.54, 55.43], [-1.09, 4.52, 55.43], [-3.39, 0.67, 55.3], [-3.39, 4.38, 55.3], [-4.42, 6.26, 54.48], [-0.21, 6.26, 54.32], [-0.18, 2.53, 54.15], [-4.07, 2.53, 54.13], [-0.84, 6.25, 52.16], [-3.41, 6.26, 52.15], [-3.44, 2.53, 51.98], [-1.18, 2.53, 51.82], [-0.17, 0.65, 51.0], [-0.16, 4.4, 51.0], [-4.32, 0.79, 50.87], [-4.32, 4.26, 50.87], [-1.09, 0.54, 48.89], [-1.09, 4.52, 48.89], [-3.39, 0.67, 48.76], [-3.39, 4.38, 48.76], [-4.42, 6.26, 47.94], [-0.21, 6.26, 47.78], [-0.18, 2.53, 47.61], [-4.07, 2.53, 47.6], [-0.84, 6.25, 45.62], [-3.41, 6.26, 45.62], [-3.44, 2.53, 45.44], [-1.18, 2.53, 45.28], [-0.17, 0.65, 44.46], [-0.16, 4.4, 44.47], [-4.32, 0.79, 44.33], [-4.32, 4.26, 44.33], [-1.07, 0.57, 42.34], [-1.07, 4.49, 42.34], [-3.36, 0.68, 42.24], [-3.36, 4.37, 42.24], [-4.42, 6.25, 41.48], [-0.19, 6.25, 41.31], [-0.12, 2.53, 40.99], [-4.03, 2.52, 41.08], [-0.84, 6.25, 39.14], [-3.4, 6.25, 39.16], [-3.45, 2.52, 38.9], [-1.18, 2.52, 38.61], [-12.84, 0.7, 38.46], [-12.84, 4.34, 38.46], [-4.28, 0.75, 37.85], [-4.28, 4.29, 37.85], [-7.52, 0.55, 61.97], [-7.52, 4.51, 61.97], [-9.6, 0.62, 61.24], [-9.6, 4.44, 61.24], [-10.87, 6.26, 61.15], [-6.68, 6.26, 60.89], [-6.67, 2.53, 60.66], [-10.55, 2.53, 60.61], [-7.28, 6.26, 58.7], [-9.84, 6.26, 58.74], [-9.88, 2.53, 58.46], [-7.63, 2.53, 58.31], [-6.61, 0.63, 57.53], [-6.6, 4.42, 57.54], [-10.78, 0.79, 57.41], [-10.78, 4.26, 57.41], [-7.55, 0.54, 55.43], [-7.55, 4.52, 55.43], [-9.85, 0.67, 55.3], [-9.85, 4.38, 55.3], [-10.88, 6.26, 54.48], [-6.67, 6.26, 54.32], [-6.64, 2.53, 54.15], [-10.53, 2.53, 54.13], [-7.3, 6.25, 52.16], [-9.87, 6.26, 52.15], [-9.9, 2.53, 51.98], [-7.64, 2.53, 51.82], [-6.63, 0.65, 51.0], [-6.62, 4.4, 51.0], [-10.78, 0.79, 50.87], [-10.78, 4.26, 50.87], [-7.55, 0.54, 48.89], [-7.55, 4.52, 48.89], [-9.85, 0.67, 48.76], [-9.85, 4.38, 48.76], [-10.88, 6.26, 47.94], [-6.67, 6.26, 47.78], [-6.64, 2.53, 47.61], [-10.53, 2.53, 47.6], [-7.3, 6.25, 45.62], [-9.87, 6.26, 45.62], [-9.9, 2.53, 45.44], [-7.64, 2.53, 45.28], [-6.63, 0.65, 44.46], [-6.62, 4.4, 44.47], [-10.78, 0.79, 44.33], [-10.78, 4.26, 44.33], [-7.54, 0.57, 42.35], [-7.54, 4.48, 42.35], [-9.82, 0.68, 42.24], [-9.83, 4.37, 42.24], [-10.86, 6.25, 41.45], [-6.66, 6.25, 41.32], [-6.58, 2.53, 40.99], [-10.48, 2.52, 41.07], [-7.33, 6.25, 39.17], [-9.9, 6.25, 39.1], [-9.89, 2.52, 38.9], [-7.62, 2.52, 38.6], [-6.39, 0.68, 38.47], [-6.39, 4.36, 38.46], [-10.73, 0.78, 37.81], [-10.73, 4.25, 37.8]], "relaxed_positions_A": [[-8.6, 0.0, 7.15], [-6.45, 1.25, 8.9], [-8.61, 2.49, 10.75], [-4.31, 0.0, 12.59], [-6.46, 1.24, 14.35], [-8.61, 2.49, 17.45], [-4.31, 0.0, 19.21], [-6.46, 1.24, 21.06], [-8.61, 2.49, 22.9], [-6.46, 3.73, 24.66], [-6.46, 1.24, 27.77], [-8.61, 2.49, 29.53], [-8.62, 7.45, 31.36], [-6.48, 1.23, 33.19], [-8.61, 2.47, 34.95], [-10.76, 3.73, 7.15], [-8.61, 4.98, 8.9], [-10.76, 6.22, 10.75], [-6.46, 3.73, 12.59], [-8.61, 4.97, 14.35], [-10.77, 6.22, 17.45], [-6.46, 3.73, 19.21], [-8.61, 4.97, 21.06], [-10.77, 6.22, 22.9], [-8.61, 7.46, 24.66], [-8.61, 4.97, 27.77], [-10.77, 6.22, 29.53], [-10.76, 3.75, 31.37], [-8.61, 4.96, 33.22], [-10.79, 6.22, 34.91], [-4.3, 0.0, 7.15], [-2.15, 1.25, 8.9], [-4.3, 2.49, 10.75], [0.0, 0.0, 12.59], [-2.15, 1.24, 14.35], [-4.31, 2.49, 17.45], [0.0, 0.0, 19.21], [-2.15, 1.24, 21.06], [-4.31, 2.49, 22.9], [-2.15, 3.73, 24.66], [-2.15, 1.24, 27.77], [-4.31, 2.49, 29.53], [-4.31, 0.01, 31.35], [-2.15, 1.23, 33.2], [-4.32, 2.48, 34.87], [-6.45, 3.73, 7.15], [-4.3, 4.98, 8.9], [-6.45, 6.22, 10.75], [-2.15, 3.73, 12.59], [-4.31, 4.97, 14.35], [-6.46, 6.22, 17.45], [-2.15, 3.73, 19.21], [-4.31, 4.97, 21.06], [-6.46, 6.22, 22.9], [-4.31, 7.46, 24.66], [-4.31, 4.97, 27.77], [-6.46, 6.22, 29.53], [-6.46, 3.73, 31.39], [-4.31, 4.98, 33.23], [-6.47, 6.21, 35.02], [-12.91, 0.0, 7.15], [-10.76, 1.25, 8.9], [-12.91, 2.49, 10.75], [-8.61, 0.0, 12.59], [-10.77, 1.24, 14.35], [-12.92, 2.49, 17.45], [-8.61, 0.0, 19.21], [-10.77, 1.24, 21.06], [0.0, 2.49, 22.9], [-10.77, 3.73, 24.66], [-10.77, 1.24, 27.77], [0.0, 2.49, 29.53], [0.0, 7.45, 31.36], [-10.77, 1.25, 33.2], [-0.01, 2.47, 34.96], [-2.14, 3.73, 7.15], [-12.91, 4.98, 8.9], [-2.15, 6.22, 10.75], [-10.77, 3.73, 12.59], [0.0, 4.97, 14.35], [-2.15, 6.22, 17.45], [-10.77, 3.73, 19.21], [0.0, 4.97, 21.06], [-2.15, 6.22, 22.9], [0.0, 7.46, 24.66], [-12.92, 4.97, 27.77], [-2.15, 6.22, 29.53], [-2.17, 3.73, 31.38], [-0.02, 4.96, 33.21], [-2.14, 6.21, 35.0], [-1.05, 0.54, 62.0], [-1.05, 4.51, 62.0], [-3.13, 0.61, 61.27], [-3.12, 4.43, 61.27], [-4.4, 6.25, 61.18], [-0.21, 6.25, 60.93], [-0.2, 2.52, 60.69], [-4.08, 2.52, 60.64], [-0.8, 6.25, 58.73], [-3.37, 6.25, 58.77], [-3.4, 2.52, 58.49], [-1.16, 2.52, 58.34], [-0.14, 0.63, 57.56], [-0.13, 4.41, 57.57], [-4.31, 0.78, 57.44], [-4.3, 4.26, 57.44], [-1.08, 0.53, 55.46], [-1.07, 4.52, 55.46], [-3.38, 0.67, 55.33], [-3.38, 4.38, 55.33], [-4.4, 6.25, 54.51], [-0.2, 6.25, 54.35], [-0.17, 2.52, 54.18], [-4.06, 2.52, 54.16], [-0.83, 6.25, 52.19], [-3.4, 6.25, 52.19], [-3.43, 2.52, 52.01], [-1.17, 2.52, 51.85], [-0.15, 0.65, 51.03], [-0.15, 4.39, 51.03], [-4.31, 0.78, 50.9], [-4.3, 4.26, 50.9], [-1.08, 0.53, 48.92], [-1.07, 4.52, 48.92], [-3.38, 0.67, 48.79], [-3.38, 4.38, 48.79], [-4.4, 6.25, 47.97], [-0.2, 6.25, 47.81], [-0.17, 2.52, 47.64], [-4.06, 2.52, 47.63], [-0.83, 6.25, 45.65], [-3.4, 6.25, 45.65], [-3.43, 2.52, 45.47], [-1.17, 2.52, 45.31], [-0.15, 0.65, 44.49], [-0.15, 4.39, 44.5], [-4.31, 0.78, 44.36], [-4.3, 4.26, 44.36], [-1.06, 0.56, 42.36], [-1.06, 4.48, 42.37], [-3.35, 0.67, 42.26], [-3.35, 4.37, 42.26], [-4.41, 6.25, 41.5], [-0.18, 6.25, 41.32], [-0.12, 2.52, 41.01], [-4.03, 2.52, 41.11], [-0.84, 6.25, 39.15], [-3.39, 6.24, 39.19], [-3.46, 2.52, 38.93], [-1.19, 2.52, 38.65], [-12.85, 0.71, 38.45], [-12.85, 4.33, 38.45], [-4.28, 0.74, 37.88], [-4.27, 4.29, 37.88], [-7.51, 0.54, 62.0], [-7.51, 4.51, 62.0], [-9.59, 0.61, 61.27], [-9.58, 4.43, 61.27], [-10.86, 6.25, 61.18], [-6.67, 6.25, 60.93], [-6.66, 2.52, 60.69], [-10.54, 2.52, 60.64], [-7.26, 6.25, 58.73], [-9.83, 6.25, 58.77], [-9.86, 2.52, 58.49], [-7.62, 2.52, 58.34], [-6.6, 0.63, 57.56], [-6.59, 4.41, 57.57], [-10.77, 0.78, 57.44], [-10.76, 4.26, 57.44], [-7.54, 0.53, 55.46], [-7.53, 4.52, 55.46], [-9.84, 0.67, 55.33], [-9.84, 4.38, 55.33], [-10.86, 6.25, 54.51], [-6.66, 6.25, 54.35], [-6.63, 2.52, 54.18], [-10.52, 2.52, 54.16], [-7.29, 6.25, 52.19], [-9.86, 6.25, 52.19], [-9.89, 2.52, 52.01], [-7.63, 2.52, 51.85], [-6.61, 0.65, 51.03], [-6.61, 4.39, 51.03], [-10.77, 0.78, 50.9], [-10.76, 4.26, 50.9], [-7.54, 0.53, 48.92], [-7.53, 4.52, 48.92], [-9.84, 0.67, 48.79], [-9.84, 4.38, 48.79], [-10.86, 6.25, 47.97], [-6.66, 6.25, 47.81], [-6.63, 2.52, 47.64], [-10.52, 2.52, 47.63], [-7.29, 6.25, 45.65], [-9.86, 6.25, 45.65], [-9.89, 2.52, 45.47], [-7.63, 2.52, 45.31], [-6.61, 0.65, 44.49], [-6.61, 4.39, 44.5], [-10.77, 0.78, 44.36], [-10.76, 4.26, 44.36], [-7.53, 0.56, 42.37], [-7.53, 4.48, 42.38], [-9.81, 0.67, 42.26], [-9.81, 4.38, 42.26], [-10.85, 6.25, 41.46], [-6.66, 6.25, 41.33], [-6.58, 2.52, 41.02], [-10.49, 2.52, 41.11], [-7.33, 6.25, 39.17], [-9.89, 6.24, 39.11], [-9.9, 2.52, 38.92], [-7.62, 2.52, 38.65], [-6.4, 0.69, 38.46], [-6.4, 4.35, 38.46], [-10.73, 0.77, 37.83], [-10.73, 4.25, 37.82]], "largest_force_eV_per_A": 0.024}, "notes_on_the_results": {"warnings": ["Spin–orbit coupling may close or invert Bi₂Te₂Se's gap, so its edges may be out by a few tenths of an eV.", "The comparison with measurements had no search of the whole zone, and took every spin–orbit shift from r²SCAN, so it doesn't test how the edges of Bi₂Te₂Se are found here."]}, "run_times": ["structure search with the learned potential PET-MAD and D3 (218 atoms): 414 s on 16 vCPUs (AMD EPYC).", "r²SCAN+rVV10 potentials and edges of a bulk crystal in our DFT code, 2 runs (5 to 16 atoms): 8 to 12 s each on 16 vCPUs (AMD EPYC).", "HSE06 band edges of a bulk crystal in our DFT code, 2 runs (5 to 16 atoms): 10 to 14 s each on 16 vCPUs (AMD EPYC).", "r²SCAN+rVV10 relaxation of a slab in our DFT code, 3 runs (90 to 218 atoms): 83 to 847 s each on 16 vCPUs (Intel Xeon).", "r²SCAN+rVV10 single point of a slab in our DFT code (218 atoms): 286 s on 60 vCPUs (Intel Xeon).", "r²SCAN+rVV10 single point of a slab in our DFT code, 2 runs (90 to 128 atoms): 148 to 213 s each on 16 vCPUs (Intel Xeon).", "HSE06 band edges of Bi₂Te₂Se, at listed points and over the zone, in our DFT code (5 atoms): 17 s on 16 vCPUs (Intel Xeon).", "HSE06 band edges of Bi₂Te₂Se over the zone, without and with spin–orbit coupling, each started from r²SCAN, in our DFT code (5 atoms): 172 s on 16 vCPUs (Intel Xeon).", "HSE06 band edges of Cu₂CdGeS₄, at listed points and over the zone, in our DFT code (16 atoms): 17 s on 16 vCPUs (Intel Xeon)."]}